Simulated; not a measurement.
{"property": "local vibrational modes of a defect", "host": "bixbyite In₂O₃", "formula": "In2O3", "defect": "Si on a site of In paired with Zn on a site of In", "symbol": "Si_In–Zn_In", "charge": "0", "space_group_of_the_host": "Ia-3", "series": ["Local modes of Si on a site of In paired with another defect, in bixbyite In₂O₃", "Local modes of Si_In–Zn_In in bixbyite In₂O₃, by charge", "Local modes of Si_In–Zn_In(0) across hosts"], "method": "Every value is calculated by DFT, and not measured, in the plane-wave PAW program VASP 6.6.1, and is in the meta-GGA r²SCAN unless it's under another method's name. The cell has 80 sites, on the lattice of r²SCAN in our DFT code, with one mean-value k-point, a cutoff of 500 eV and the PAW files In_d, O_GW_new, Si and Zn_GW. Each run began with a rough one in PBEsol. The form and spin that it starts from were the lowest at this charge in HSE06, in a search of many sites, shapes and spins in our DFT code, on an earlier build, in which this charge is stable for some Fermi levels. That leaves out states whose carrier spreads into the host's bands. Such a search misses a lower form in about 4% of cases. r²SCAN relaxed that start, and moved the light atom (Si#1) by ±0.02 Å along three axes. The other force constants began as the perfect supercell's in r²SCAN, with guessed springs for new bonds. Those that a local mode needs were then calculated, by further moves along it, until at least 95% of it lay along calculated moves. That analysis is by our own code. To compare methods, the screened hybrid HSE06 and the GGAs PBEsol and RPBE were each set to relax the defect in that cell, and to move it there along the highest of those modes, up to three (only the highest of a degenerate set), allowing for a small change in their shape. All keep that one lattice. Each method's own would change its values. There is no dispersion term, spin–orbit coupling, temperature or zero-point expansion of the lattice.", "lab_check": "For modes of heavier atoms, r²SCAN passed a check against 45 measured lines in semiconductors, with none in an oxide. It found no mode for one. Its harmonic values of the rest were 2.0% off on average and 9% at worst, and its changes between defects in one host were 8% off, with the right sign in 269 of the 270 that were over 3%. HSE06 was about 2% off, and PBEsol and RPBE 3 to 4% too low. Over both H and heavier atoms, 45 isotope shifts were 4.6% off. Most of the measured lines were read in abstracts, reviews and tables, and no mode in a gap of the host's bands was among them.", "known_error": "In 95 defects in oxides, nitrides and other crystals with wide gaps, a cell of about twice this size changed local modes by 0.5% on average and 2.6% at most, but for one that relaxed otherwise. A 2×2×2 k-mesh changed those of about 120 defects by 0.2% on average and 3% at most. Harder PAW files at 950 eV changed 115 defects' modes by 0.5% on average and 7% at most. Moving every atom changed three defects' by at most 0.2%. A mode near a band's edge can count as local in one cell and not in another, and one can be missed if it's weakly localised, above all in a gap, or if it lies mostly on a displaced neighbour. Under 1,000 cm⁻¹ HSE06's values, which come from its forces, are now and then rough. ", "definitions": "A local mode here lies outside the perfect crystal's phonon bands (over 1% above their top, or in a gap and 2.5% clear of them), and has at least 30% of its kinetic energy on the light atoms and their neighbours. The defect's other atoms may have modes of their own, which are given apart, and only where they were calculated and lie over 2% above the bands. The point group is that of the atoms within about 3 Å of the defect, to 0.05 Å. Modes that it makes degenerate are given as one, at their mean, since the cell's shape and its k-points can split them, and can lower the point group too. Wavenumbers are harmonic unless they're called anharmonic, and are for each element's commonest isotope. Whether a mode shows in infrared absorption or Raman scattering isn't calculated. A light atom's force constants and own wavenumbers are with every other atom held, along its three principal axes, and aren't lines of a spectrum. Its quartiles are those of the wavenumbers among which its kinetic energy along that axis is shared once all atoms move. Inside the host's bands these are rough, since they rest mostly on the perfect crystal's force constants, and are no sharp lines. A small v is a vacancy.", "notes": ["The perfect host's force constants were calculated with the PAW file In_d_GW in place of In_d.", "In the search r²SCAN preferred a somewhat different structure, so in r²SCAN this one may be metastable."], "structure_in_r²SCAN": {"shape": "One Si lies on a 6-fold site of In, with 4 O at 1.66 to 1.70 Å. One Zn lies on a 6-fold site of In, with 5 O at 2.04 to 2.14 Å. Those two atoms are 4.02 Å apart.", "point_group": "C1", "atoms_Å": {"Si#1": "0.000 0.000 0.000", "O#2": "0.859 0.938 -1.065", "O#3": "-1.087 -0.869 -0.962", "O#4": "-1.078 0.904 0.944", "O#5": "0.759 -1.032 1.116", "Zn#6": "-0.155 3.034 -2.626", "O#7": "1.644 -1.659 -1.431"}, "largest_force_left_eV/Å": 0.003}, "electrons_in_r²SCAN": {"net_spin_μB": 0, "least_gap_within_one_spin_at_the_k_point_eV": 2.22, "energies_of_other_net_spins_above_it_unrelaxed_eV": {"2 μB": 2.32}}, "top_of_the_host's_phonon_bands_in_r²SCAN": "628 cm⁻¹, from the force constants of a perfect cell of 160 sites. Those lack the long-range field of the longest longitudinal optical waves, which may lie higher, or in a gap. Without that field a gap among the optical bands can also close, and a mode in it then isn't listed.", "local_modes": [{"r²SCAN_wavenumber_cm⁻¹": 813, "degeneracy": 1, "lies": "30% above the host's phonon bands", "motion": "It mainly stretches O#2–Si#1.", "shares_of_its_kinetic_energy": {"Si#1": 0.47, "O#2": 0.41, "O#4": 0.04, "O#5": 0.03}, "moves_for_a_longest_of_1": {"Si#1": "-0.40 -0.38 0.59", "O#2": "0.55 0.57 -0.61", "O#4": "0.21 -0.13 -0.19", "O#5": "-0.05 0.19 -0.19", "O#7": "0.00 0.09 -0.09"}, "changes_of_bonds_with_those_moves": {"Si#1–O#2": 1.8, "Si#1–O#3": -0.14, "Si#1–O#4": -0.68, "Si#1–O#5": -0.7}, "direction_of_Si#1's_move": "12° from a ⟨111⟩ direction", "isotopes_in_r²SCAN": [{"change": "³⁰Si in place of ²⁸Si at Si#1", "wavenumber_cm⁻¹": 801, "shift_cm⁻¹": -12.5}, {"change": "¹⁸O in place of ¹⁶O at O#2", "wavenumber_cm⁻¹": 797, "shift_cm⁻¹": -16.4}], "by_method_cm⁻¹": {"r²SCAN": 813, "HSE06": 827, "PBEsol": 777, "RPBE": 776}, "methods'_range_as_%_of_their_mean": 6.5}, {"r²SCAN_wavenumber_cm⁻¹": 770, "degeneracy": 1, "lies": "23% above the host's phonon bands", "motion": "It mainly stretches O#3–Si#1.", "shares_of_its_kinetic_energy": {"O#3": 0.54, "Si#1": 0.21, "O#4": 0.18, "O#2": 0.03}, "moves_for_a_longest_of_1": {"Si#1": "0.41 0.01 0.23", "O#2": "0.14 0.14 -0.14", "O#3": "-0.63 -0.55 -0.55", "O#4": "-0.35 0.32 0.32", "O#7": "-0.03 -0.01 -0.11"}, "changes_of_bonds_with_those_moves": {"Si#1–O#2": 0.17, "Si#1–O#3": 1.4, "Si#1–O#4": 0.7, "Si#1–O#5": -0.36}, "direction_of_Si#1's_move": "16° from a ⟨110⟩ direction", "isotopes_in_r²SCAN": [{"change": "³⁰Si in place of ²⁸Si at Si#1", "wavenumber_cm⁻¹": 765, "shift_cm⁻¹": -4.8}, {"change": "¹⁸O in place of ¹⁶O at O#3", "wavenumber_cm⁻¹": 756, "shift_cm⁻¹": -14.6}], "by_method_cm⁻¹": {"r²SCAN": 770, "HSE06": 775, "PBEsol": 728, "RPBE": 742}, "methods'_range_as_%_of_their_mean": 6.2}, {"r²SCAN_wavenumber_cm⁻¹": 748, "degeneracy": 1, "lies": "19% above the host's phonon bands", "shares_of_its_kinetic_energy": {"O#4": 0.45, "Si#1": 0.31, "O#3": 0.1, "O#2": 0.05}, "moves_for_a_longest_of_1": {"Si#1": "0.02 -0.54 -0.33", "O#2": "0.17 0.21 -0.17", "O#3": "0.31 0.28 0.25", "O#4": "-0.61 0.58 0.54", "O#5": "0.06 -0.01 0.04", "O#7": "0.09 0.00 0.00"}, "changes_of_bonds_with_those_moves": {"Si#1–O#2": 0.4, "Si#1–O#3": -0.93, "Si#1–O#4": 1.48}, "direction_of_Si#1's_move": "14° from a ⟨110⟩ direction", "isotopes_in_r²SCAN": [{"change": "³⁰Si in place of ²⁸Si at Si#1", "wavenumber_cm⁻¹": 740, "shift_cm⁻¹": -7.7}, {"change": "¹⁸O in place of ¹⁶O at O#4", "wavenumber_cm⁻¹": 725, "shift_cm⁻¹": -22.4}], "by_method_cm⁻¹": {"r²SCAN": 748, "HSE06": 753, "PBEsol": 703, "RPBE": 714}, "methods'_range_as_%_of_their_mean": 6.8}, {"r²SCAN_wavenumber_cm⁻¹": 712, "degeneracy": 1, "lies": "13% above the host's phonon bands", "motion": "It mainly stretches O#5–Si#1.", "shares_of_its_kinetic_energy": {"O#5": 0.44, "Si#1": 0.21, "O#2": 0.11, "O#7": 0.1, "O#3": 0.04}, "moves_for_a_longest_of_1": {"Si#1": "-0.40 0.28 -0.19", "O#2": "0.35 0.26 -0.24", "O#3": "-0.17 -0.23 -0.14", "O#4": "-0.04 0.06 0.12", "O#5": "0.47 -0.65 0.59", "O#7": "0.23 -0.21 0.37"}, "changes_of_bonds_with_those_moves": {"Si#1–O#2": 0.4, "Si#1–O#4": -0.17, "Si#1–O#5": 1.47}, "direction_of_Si#1's_move": "16° from a ⟨111⟩ direction", "isotopes_in_r²SCAN": [{"change": "³⁰Si in place of ²⁸Si at Si#1", "wavenumber_cm⁻¹": 707, "shift_cm⁻¹": -5.1}, {"change": "¹⁸O in place of ¹⁶O at O#5", "wavenumber_cm⁻¹": 697, "shift_cm⁻¹": -14.5}]}], "modes_above_the_bands_on_the_defect's_other_atoms": [{"r²SCAN_wavenumber_cm⁻¹": 682, "atom_with_the_largest_share": "O (62%), 2.7 Å from the nearest light atom, with In at 2.04 Å, In at 2.09 Å and In at 2.10 Å"}, {"r²SCAN_wavenumber_cm⁻¹": 673, "atom_with_the_largest_share": "O (69%), 2.7 Å from the nearest light atom, with In at 2.07 Å, In at 2.08 Å and In at 2.10 Å"}], "light_atoms_in_r²SCAN": [{"atom": "Si#1", "neighbours_Å": {"O#2": 1.659, "O#3": 1.692, "O#4": 1.694, "O#5": 1.699}, "principal_axes": [{"axis": "-0.38 -0.51 0.77", "force_constant_eV/Å²": 38.9, "own_wavenumber_cm⁻¹": 615, "quartiles_cm⁻¹": [230, 550, 810]}, {"axis": "-0.92 0.11 -0.38", "force_constant_eV/Å²": 30.8, "own_wavenumber_cm⁻¹": 547, "quartiles_cm⁻¹": [220, 510, 710]}, {"axis": "-0.11 0.85 0.51", "force_constant_eV/Å²": 28.2, "own_wavenumber_cm⁻¹": 524, "quartiles_cm⁻¹": [250, 480, 750]}]}], "bonds_by_method_Å": {"mean from Si#1 to O#2, O#3, O#4 and O#5": {"r²SCAN": 1.686, "HSE06": 1.683, "PBEsol": 1.705, "RPBE": 1.705}}, "host_crystal": {"primitive_cell_Å": ["5.0785 5.0785 5.0785", "5.0785 -5.0785 -5.0785", "-5.0785 5.0785 -5.0785"], "supercell_matrices": {"80 sites": [[1, 0, 1], [0, 1, 1], [-1, -1, 0]]}}, "run_times": ["r²SCAN relaxation, force constants and local modes, in VASP, in the small cell (80 atoms): 6,075 s on 16 vCPUs (AMD EPYC).", "HSE06 relaxation and displacements, in VASP, in the small cell (80 atoms): 4,068 s on 32 vCPUs (Intel Xeon).", "PBEsol relaxation and displacements, in VASP, in the small cell (80 atoms): 697 s on 16 vCPUs (Intel Xeon).", "RPBE relaxation and displacements, in VASP, in the small cell (80 atoms): 995 s on 16 vCPUs (AMD EPYC).", "r²SCAN single point at another spin, in VASP, in the small cell (80 atoms): 315 s on 16 vCPUs (AMD EPYC)."]}